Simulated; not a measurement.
{"formula": "Bi6CdNb3O18", "space_group": "P1", "property": "Bader charges", "method": {"name": "r²SCAN, with Bader's analysis of the density", "program": "our DFT code", "known_error": "In our tests on over 100 crystals, our DFT code's and VASP's mean charges of an element differed by 0.01 e in the median, and by about 0.3 e at most, in perchlorates, where our DFT code's match a calculation with all the electrons."}, "notes": ["Sites are numbered by element in the order of the structure's list, and are given only where an element's atoms differ by 0.05 e or more.", "A Bader charge is not an oxidation state: in a salt it's usually smaller, and in an alloy it also counts how the atoms share the space.", "Our own script averages the atoms' charges, and gives any maximum of the density on a bond between two like atoms of a non-metal or metalloid to those atoms.", "The values leave out spin–orbit coupling.", "The remaining notes are on the crystal's structure and ground state.", "The gap of an oxide of Zn, Cd, In or tetravalent Sn in r²SCAN is often half the real one.", "r²SCAN can choose the wrong magnetic order, or give one to a crystal that really has none."], "caution": "The crystal's structure or ground state is in some doubt; see the notes after the results.", "structure": {"cell": {"a": 5.468, "b": 5.571, "c": 13.48, "alpha": 89.48, "beta": 78.73, "gamma": 89.94}, "sites": [["Bi", "1a", 0, 0, 0], ["Bi", "1a", 0.0387, 0.5278, 0.804], ["Bi", "1a", 0.2772, 0.5615, 0.3966], ["Bi", "1a", 0.4235, 0.531, 0.0014], ["Bi", "1a", 0.5937, 0.0503, 0.8076], ["Bi", "1a", 0.7845, 0.0455, 0.3929], ["Cd", "1a", 0.8658, 0.6024, 0.2215], ["Nb", "1a", 0.1912, 0.1066, 0.5797], ["Nb", "1a", 0.3596, 0.1202, 0.2329], ["Nb", "1a", 0.6871, 0.6016, 0.5776], ["O", "1a", 0.0395, 0.1405, 0.7128], ["O", "1a", 0.0289, 0.6319, 0.0652], ["O", "1a", 0.0413, 0.3182, 0.3026], ["O", "1a", 0.1291, 0.8618, 0.2933], ["O", "1a", 0.2663, 0.3004, 0.9025], ["O", "1a", 0.3067, 0.8161, 0.9026], ["O", "1a", 0.3499, 0.1147, 0.0985], ["O", "1a", 0.3791, 0.1604, 0.4185], ["O", "1a", 0.3967, 0.4126, 0.5863], ["O", "1a", 0.4541, 0.9026, 0.5919], ["O", "1a", 0.484, 0.4456, 0.2444], ["O", "1a", 0.6636, 0.9704, 0.245], ["O", "1a", 0.6775, 0.6693, 0.4177], ["O", "1a", 0.7209, 0.6159, 0.7104], ["O", "1a", 0.7574, 0.3149, 0.8946], ["O", "1a", 0.8036, 0.8198, 0.8936], ["O", "1a", 0.9313, 0.3584, 0.53], ["O", "1a", 0.9735, 0.8725, 0.5319]], "relaxed_in": "r²SCAN", "starting_structure": "a guess, made by putting other elements into another crystal's structure, and relaxing or resizing it with learned potentials"}, "values": {"mean_charges_e": {"Bi": 2.01, "Cd": 1.34, "Nb": 2.82, "O": -1.21}, "charges_of_unlike_sites_e": {"Bi1": 1.95, "Bi2": 1.99, "Bi3": 2.02, "Bi4": 1.94, "Bi5": 1.98, "Bi6": 2.18, "Nb1": 2.84, "Nb2": 2.77, "Nb3": 2.84, "O1": -1.18, "O2": -1.25, "O3": -1.16, "O4": -1.23, "O5": -1.23, "O6": -1.23, "O7": -1.19, "O8": -1.22, "O9": -1.21, "O10": -1.2, "O11": -1.2, "O12": -1.21, "O13": -1.22, "O14": -1.18, "O15": -1.23, "O16": -1.23, "O17": -1.24, "O18": -1.24}, "mean_basin_volumes_Å3": {"Bi": 18.7, "Cd": 15.3, "Nb": 9.5, "O": 13.7}}, "ground_state": {"method": "r²SCAN", "program": "our DFT code", "energy_above_hull_meV_per_atom": 24, "magnetic_order": "ferromagnetic", "kind_of_order_is_decided_in_this_method": false}, "notes_on_the_results": {"notes": ["The remaining notes are on the crystal's structure and ground state.", "The magnetic order is undecided, since the lowest states are too close to rank with confidence."]}, "run_times": {"this_property": ["Our DFT code, r²SCAN single point with Bader charges (28 atoms, 120 k-points, spin-polarised): 5.4 min on 16 vCPUs (Intel Xeon)."]}}